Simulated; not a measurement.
{"material": "P-42₁m BaS₃(001) on Fm-3m RbH(100)", "family": "junctions of semiconductors and insulators", "design": {"substrate": "RbH", "film": "BaS3", "fit": 1}, "method": "One abrupt interface between two stoichiometric slabs in vacuum, at 0 K, with the film strained to the substrate. Indices are on the axes of each space group's standard setting. Each crystal was relaxed beforehand in r²SCAN+rVV10 in VASP. The learned potential PET-MAD ranked its faces and endings, and with D3 chose the arrangement, and but for magnetic metals and some other magnets set the film's thinning and inner displacements and each slab's far face, which DFT holds as they are. r²SCAN+rVV10 in our DFT code (PAW, 480 eV, dipole correction) relaxed up to 6 Å on each side of the interface, and the same atoms of each slab alone, for up to three pairs of endings. The values are those of the pair with the highest work of separation less the cost of its two cuts, which is the potential's less what the bare slabs gain in DFT. Band edges are those of the unstrained bulk crystals in HSE06, plus any spin–orbit shift from r²SCAN in VASP, lined up by the atoms' potentials in each slab's middle, and followed to the interface along any field there.", "check_against_measurements": {"summary": "The valence offsets were compared with published measurements on 103 pairs, whatever face was measured, and the conduction offsets on 40, many of them derived from measured gaps. They were 0.91 and 0.93 eV off (root mean square). Half of the valence offsets were within 0.38 eV, but 19 missed by over 1 eV, and the worst by 3.9 eV. Sorted afterwards, those with a face that is said to be made neutral by a partly filled plane, or with a warning of a field, did no better than predicting no change, and those with a gap of over 6 eV were about 1.2 eV off. The work and the dipole are unchecked. About a fifth of the library was added after this comparison: most of its magnets, ordered alloys and semimetals, every crystal of over 24 atoms, and those with Pr, Nd or a noble gas.", "properties": {"valence offset": {"bar": "missed, with a mean error in a change of 0.92 eV, against a bar of 0.35 and 1.76 for predicting no change", "least_change_taken_as_resolved": "0.95 eV"}, "conduction offset": {"bar": "missed, with a mean error in a change of 0.70 eV, against a bar of 0.35 and 1.42 for predicting no change", "least_change_taken_as_resolved": "0.95 eV"}}}, "known_limit": "Our DFT code often warns that a k-mesh, which is shifted off Γ, lacks the crystal's symmetry. For 107 bulk crystals with that warning, the HSE06 gaps were within 0.1 eV of VASP's. Its effect on the slabs is untested.", "warnings": ["Nothing tests how far the two crystals would react in time, or whether this interface could be grown. Other faces, endings or oxygen contents can give very different values."], "caution": "Some of these results are doubtful; see the notes after them.", "substrate": {"formula": "RbH", "space_group": "Fm-3m", "lattice_lengths_A": [5.961, 5.961, 5.961], "face": "(100)", "cells_in_the_ending": 1, "outer_planes_before_relaxing": "RbH, RbH at 3.0 Å", "on_the_relaxed_bare_face": "each element's outermost atom lies at a depth of 0.0 Å for Rb and 0.1 Å for H", "hse06_gap_eV": 3.9, "r2scan_rvv10_gap_without_spin_orbit_coupling_eV": 3.24, "spin_orbit_coupling_included": true, "bare_ionisation_energy_eV": 3.97, "bare_electron_affinity_eV": 0.07}, "film": {"formula": "BaS3", "space_group": "P-42_1m", "lattice_lengths_A": [6.869, 6.869, 4.164], "face": "(001)", "cells_in_the_ending": 1, "outer_planes_before_relaxing": "S₂, S at 1.1 Å, Ba₂ at 2.0 Å, S at 2.9 Å (the cut goes through a plane of S₄, and leaves it partly filled, with S₂)", "on_the_relaxed_bare_face": "each element's outermost atom lies at a depth of 0.0 Å for S and 1.9 Å for Ba", "note": "The lattice lengths are the unstrained crystal's, and the bare levels the strained film's.", "hse06_gap_eV": 2.45, "r2scan_rvv10_gap_without_spin_orbit_coupling_eV": 1.77, "spin_orbit_coupling_included": true, "bare_ionisation_energy_eV": 6.57, "bare_electron_affinity_eV": 4.12}, "fit": "2 cells of BaS₃(001) on 5 of RbH(100), with [110] along [01-3], in 88.8 Å² and 150 atoms; the film is strained by −3.0% and −3.0% in the plane and +2.6% along its normal", "values": {"valence_offset_eV": -1.76, "conduction_offset_eV": -3.21, "work_of_separation_J_per_m2": 0.19, "shortest_distance_across_A": 3.19, "interface_dipole_eV": 0.84, "alignment": "staggered (type II), with the lower conduction edge in BaS₃ and the higher valence edge in RbH"}, "standard_errors": {"valence_offset_eV": 0.2, "conduction_offset_eV": 0.2, "interface_dipole_eV": 0.2}, "definitions": {"valence_offset_eV": "The film's valence edge less the substrate's.", "conduction_offset_eV": "The film's conduction edge less the substrate's.", "work_of_separation_J_per_m2": "The energy to part the interface into two relaxed slabs, with the film still strained.", "shortest_distance_across_A": "The shortest distance between an atom of the substrate and one of the film.", "interface_dipole_eV": "How far joining raises the film's levels against the substrate's, from where a common vacuum level puts them.", "standard_errors": "Rough allowances for tied endings, a field in a slab, charge in r²SCAN's bands or a semimetal's gap on the k-mesh. They aren't statistical, and leave out the method's own error."}, "search": ["the learned potential PET-MAD, with D3's dispersion, relaxed 32 placings, and has a work of separation of 0.40 J/m² for this one", "RbH ends, before relaxing and in one cell of its face, in RbH, RbH at 3.0 Å", "BaS₃ ends, before relaxing and in one cell of its face, in S₂, S at 1.1 Å, Ba₂ at 2.0 Å, S at 2.9 Å (the cut goes through a plane of S₄, and leaves it partly filled, with S₂)"], "other_endings": [], "bonding": "shortest distance across 3.19 Å (S–H, the film's atom first); contacts within 1.17 times their covalent radii and 0.7 Å of both atoms' shortest: S–Rb 6.8 per nm² at 3.43–3.77 Å", "structure": {"cell_A": [[4.215, 8.43, 0.0], [-8.43, 4.215, 0.0], [0.0, 0.0, 56.0]], "symbols": "Rb H Rb H Rb H Rb H Rb H Rb H Rb H Rb H Rb H Rb H Rb H Rb H Rb H Rb H Rb H Rb H Rb H Rb H Rb H Rb H Rb H Rb H Rb H Rb H Rb H Rb H Rb H Rb H Rb H Rb H Rb H Rb H Rb H Rb H Rb H S S S Ba Ba S S S S S S Ba Ba S S S S S S Ba Ba S S S S S S Ba Ba S S S S S S Ba Ba S S S S S S Ba Ba S S S S S S Ba Ba S S S S S S Ba Ba S S S S S S Ba Ba S S S S S S Ba Ba S S S", "substrate_atoms": 70, "positions_from_the_learned_potential_A": [[-4.22, 4.21, 7.0], [-2.11, 6.32, 7.08], [-2.1, 6.33, 9.98], [-4.22, 4.22, 9.97], [-4.21, 4.21, 12.96], [-2.11, 6.32, 12.96], [-2.11, 6.32, 15.94], [-4.21, 4.21, 15.94], [-4.21, 4.21, 18.92], [-2.11, 6.32, 18.92], [-2.09, 6.35, 21.92], [-4.21, 4.24, 21.81], [-4.11, 4.25, 24.99], [-1.98, 6.32, 24.62], [-4.22, 8.43, 7.0], [-2.11, 10.53, 7.08], [-2.1, 10.55, 9.98], [-4.22, 8.43, 9.97], [-4.21, 8.43, 12.96], [-2.11, 10.54, 12.96], [-2.11, 10.54, 15.94], [-4.21, 8.43, 15.94], [-4.21, 8.43, 18.92], [-2.11, 10.54, 18.92], [-2.09, 10.55, 22.03], [-4.21, 8.46, 21.83], [-4.17, 8.37, 25.11], [-2.05, 10.64, 24.83], [4.21, 8.43, 7.0], [-6.33, 6.32, 7.08], [-6.31, 6.33, 9.98], [-0.0, 0.0, 9.97], [0.0, 0.0, 12.96], [-6.32, 6.32, 12.96], [-6.32, 6.32, 15.94], [0.0, 0.0, 15.94], [0.0, 0.0, 18.92], [-6.32, 6.32, 18.92], [-6.32, 6.32, 21.96], [-0.0, 0.0, 21.83], [0.01, 0.08, 25.13], [-6.28, 6.31, 24.71], [-0.0, 4.21, 7.0], [2.1, 6.32, 7.08], [2.12, 6.33, 9.98], [-0.0, 4.22, 9.97], [0.0, 4.21, 12.96], [2.11, 6.32, 12.96], [2.11, 6.32, 15.94], [0.0, 4.21, 15.94], [0.0, 4.21, 18.92], [2.11, 6.32, 18.92], [2.11, 6.35, 22.03], [0.01, 4.21, 21.81], [-0.0, 4.17, 24.92], [2.1, 6.25, 24.83], [-0.0, 8.43, 7.0], [-2.11, 2.1, 7.08], [-2.1, 2.12, 9.98], [-0.0, 8.43, 9.97], [0.0, 8.43, 12.96], [-2.11, 2.11, 12.96], [-2.11, 2.11, 15.94], [0.0, 8.43, 15.94], [0.0, 8.43, 18.92], [-2.11, 2.11, 18.92], [-2.12, 2.1, 21.9], [-0.01, 8.44, 21.8], [0.02, 8.44, 25.18], [-2.16, 2.11, 24.6], [-5.89, 8.82, 49.0], [-6.83, 4.02, 48.99], [1.02, 5.37, 47.82], [-2.14, 4.31, 47.06], [-6.36, 6.42, 47.05], [-1.09, 1.15, 46.15], [-0.31, 2.7, 45.04], [-3.97, 5.91, 45.04], [-5.86, 8.8, 44.78], [-6.86, 4.03, 44.78], [1.02, 5.36, 43.66], [-2.14, 4.31, 42.76], [-6.36, 6.42, 42.76], [-1.09, 1.15, 41.86], [-0.3, 2.69, 40.74], [-3.99, 5.93, 40.74], [-5.87, 8.79, 40.52], [-6.84, 4.05, 40.51], [1.02, 5.36, 39.39], [-2.14, 4.31, 38.49], [-6.36, 6.42, 38.49], [-1.09, 1.15, 37.59], [-0.3, 2.69, 36.47], [-3.99, 5.93, 36.46], [-5.87, 8.79, 36.25], [-6.84, 4.05, 36.24], [1.02, 5.36, 35.12], [-2.14, 4.31, 34.22], [-6.36, 6.42, 34.22], [-1.09, 1.15, 33.3], [-0.32, 2.7, 32.17], [-3.97, 5.92, 32.18], [-5.85, 8.81, 31.9], [-6.85, 4.03, 31.91], [1.01, 5.37, 30.79], [-2.16, 4.33, 29.96], [-6.36, 6.43, 29.97], [-1.13, 1.12, 29.13], [-0.33, 2.66, 27.98], [-3.98, 5.98, 27.96], [-3.78, 2.5, 49.0], [-0.51, 6.13, 48.99], [-5.3, 3.26, 47.82], [-4.25, 10.63, 47.06], [-0.03, 8.53, 47.05], [-3.2, 7.47, 46.15], [-2.42, 9.02, 45.04], [2.35, 8.02, 45.04], [-3.75, 2.48, 44.78], [-0.53, 6.14, 44.78], [-5.3, 3.26, 43.66], [-4.25, 10.63, 42.76], [-0.03, 8.53, 42.76], [-3.2, 7.47, 41.86], [-2.4, 9.01, 40.74], [2.33, 8.04, 40.74], [-3.76, 2.46, 40.52], [-0.52, 6.16, 40.51], [-5.3, 3.26, 39.39], [-4.25, 10.63, 38.49], [-0.03, 8.53, 38.49], [-3.2, 7.47, 37.59], [-2.4, 9.01, 36.47], [2.33, 8.04, 36.46], [-3.76, 2.46, 36.25], [-0.52, 6.16, 36.24], [-5.3, 3.26, 35.12], [-4.25, 10.63, 34.22], [-0.03, 8.53, 34.22], [-3.19, 7.47, 33.3], [-2.42, 9.03, 32.17], [2.36, 8.01, 32.18], [-3.74, 2.49, 31.92], [-0.53, 6.13, 31.93], [-5.29, 3.25, 30.79], [-4.24, 10.63, 29.95], [-0.02, 8.52, 30.0], [-3.15, 7.49, 29.14], [-2.38, 9.03, 27.94], [2.33, 8.01, 27.93]], "relaxed_positions_A": [[-4.22, 4.21, 7.0], [-2.11, 6.32, 7.08], [-2.1, 6.33, 9.98], [-4.22, 4.22, 9.97], [-4.21, 4.21, 12.96], [-2.11, 6.32, 12.96], [-2.11, 6.32, 15.94], [-4.21, 4.21, 15.94], [-4.21, 4.21, 18.92], [-2.11, 6.32, 18.92], [-2.09, 6.34, 21.87], [-4.22, 4.22, 21.91], [-4.14, 4.29, 24.87], [-2.0, 6.32, 24.73], [-4.22, 8.43, 7.0], [-2.11, 10.53, 7.08], [-2.1, 10.55, 9.98], [-4.22, 8.43, 9.97], [-4.21, 8.43, 12.96], [-2.11, 10.54, 12.96], [-2.11, 10.54, 15.94], [-4.21, 8.43, 15.94], [-4.21, 8.43, 18.92], [-2.11, 10.54, 18.92], [-2.09, 10.55, 21.98], [-4.21, 8.47, 21.97], [-4.17, 8.35, 24.99], [-2.05, 10.62, 25.14], [4.21, 8.43, 7.0], [-6.33, 6.32, 7.08], [-6.31, 6.33, 9.98], [-0.0, 0.0, 9.97], [0.0, 0.0, 12.96], [-6.32, 6.32, 12.96], [-6.32, 6.32, 15.94], [0.0, 0.0, 15.94], [0.0, 0.0, 18.92], [-6.32, 6.32, 18.92], [-6.31, 6.33, 21.88], [0.01, -0.02, 21.97], [-0.02, 0.09, 25.0], [-6.3, 6.32, 24.79], [-0.0, 4.21, 7.0], [2.1, 6.32, 7.08], [2.12, 6.33, 9.98], [-0.0, 4.22, 9.97], [0.0, 4.21, 12.96], [2.11, 6.32, 12.96], [2.11, 6.32, 15.94], [0.0, 4.21, 15.94], [0.0, 4.21, 18.92], [2.11, 6.32, 18.92], [2.11, 6.33, 21.98], [0.02, 4.22, 21.9], [-0.02, 4.16, 24.84], [2.09, 6.27, 25.13], [-0.0, 8.43, 7.0], [-2.11, 2.1, 7.08], [-2.1, 2.12, 9.98], [-0.0, 8.43, 9.97], [0.0, 8.43, 12.96], [-2.11, 2.11, 12.96], [-2.11, 2.11, 15.94], [0.0, 8.43, 15.94], [0.0, 8.43, 18.92], [-2.11, 2.11, 18.92], [-2.11, 2.1, 21.86], [0.0, 8.44, 21.95], [0.01, 8.45, 25.02], [-2.17, 2.13, 24.72], [-5.89, 8.82, 48.92], [-6.83, 4.02, 48.91], [1.02, 5.37, 47.74], [-2.14, 4.31, 46.98], [-6.36, 6.42, 46.98], [-1.09, 1.15, 46.08], [-0.31, 2.7, 44.96], [-3.97, 5.91, 44.97], [-5.86, 8.8, 44.71], [-6.86, 4.03, 44.7], [1.02, 5.36, 43.58], [-2.14, 4.31, 42.69], [-6.36, 6.42, 42.68], [-1.09, 1.15, 41.78], [-0.3, 2.68, 40.66], [-3.99, 5.93, 40.66], [-5.87, 8.79, 40.44], [-6.84, 4.05, 40.44], [1.02, 5.36, 39.32], [-2.14, 4.31, 38.41], [-6.36, 6.42, 38.41], [-1.09, 1.15, 37.51], [-0.3, 2.68, 36.39], [-3.99, 5.93, 36.39], [-5.87, 8.79, 36.17], [-6.84, 4.05, 36.17], [1.02, 5.36, 35.05], [-2.14, 4.31, 34.14], [-6.36, 6.42, 34.14], [-1.09, 1.14, 33.28], [-0.31, 2.7, 32.15], [-3.97, 5.92, 32.15], [-5.84, 8.81, 31.85], [-6.87, 4.02, 31.85], [1.02, 5.37, 30.75], [-2.15, 4.32, 29.87], [-6.36, 6.42, 29.87], [-1.13, 1.14, 29.11], [-0.33, 2.68, 27.97], [-3.97, 5.95, 27.97], [-3.78, 2.49, 48.92], [-0.51, 6.13, 48.91], [-5.3, 3.26, 47.74], [-4.25, 10.63, 46.98], [-0.03, 8.53, 46.98], [-3.2, 7.47, 46.08], [-2.42, 9.02, 44.96], [2.35, 8.02, 44.97], [-3.75, 2.48, 44.71], [-0.53, 6.14, 44.7], [-5.3, 3.26, 43.58], [-4.25, 10.63, 42.69], [-0.03, 8.52, 42.68], [-3.2, 7.47, 41.78], [-2.4, 9.01, 40.66], [2.33, 8.03, 40.66], [-3.76, 2.46, 40.44], [-0.52, 6.15, 40.44], [-5.3, 3.25, 39.32], [-4.25, 10.63, 38.41], [-0.03, 8.52, 38.41], [-3.2, 7.47, 37.51], [-2.4, 9.01, 36.39], [2.33, 8.03, 36.39], [-3.76, 2.46, 36.17], [-0.52, 6.15, 36.17], [-5.3, 3.25, 35.05], [-4.25, 10.63, 34.14], [-0.03, 8.52, 34.14], [-3.19, 7.47, 33.28], [-2.42, 9.02, 32.14], [2.36, 8.02, 32.14], [-3.74, 2.47, 31.86], [-0.54, 6.15, 31.87], [-5.3, 3.25, 30.75], [-4.24, 10.62, 29.8], [-0.03, 8.52, 29.84], [-3.15, 7.48, 29.11], [-2.41, 9.0, 27.86], [2.36, 8.02, 27.87]], "largest_force_eV_per_A": 0.048}, "notes_on_the_results": {"warnings": ["BaS₃'s bare levels, and so the dipole, are those of its partly filled plane, and may be far from a real surface's. So may the line-up, where the crystals hardly bond.", "In r²SCAN's narrower gaps the two crystals' bands overlap, so charge that passes between them may make the offsets too small."]}, "run_times": ["structure search with the learned potential PET-MAD and D3 (150 atoms): 310 s on 16 vCPUs (AMD EPYC).", "r²SCAN+rVV10 potentials and edges of a bulk crystal in our DFT code, 2 runs (2 to 8 atoms): 5 to 10 s each on 16 vCPUs (AMD EPYC, Intel Xeon).", "HSE06 band edges of a bulk crystal in our DFT code, 2 runs (2 to 8 atoms): 5 to 15 s each on 16 vCPUs (AMD EPYC, Intel Xeon).", "r²SCAN+rVV10 relaxation of a slab in our DFT code, 3 runs (70 to 150 atoms): 27 to 430 s each on 16 vCPUs (AMD EPYC, Intel Xeon).", "r²SCAN+rVV10 single point of a slab in our DFT code, 3 runs (70 to 150 atoms): 20 to 203 s each on 16 vCPUs (AMD EPYC, Intel Xeon)."]}